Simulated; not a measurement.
{"formula": "BaF3", "space_group": "P2_1/m", "property": "effective masses", "method": {"name": "r²SCAN without spin–orbit coupling or phonons, as the bare bands' conductivity masses, averaged over each edge's carriers at 300 K", "program": "The DFT code and BoltzTraP2 26.3.1"}, "notes": ["A carrier's mass is the harmonic mean over directions.", "The distance to the next band is the least at one k-point, among the states within 0.1 eV of the edge.", "A density-of-states mass is that of one band with both spins which would hold as many carriers.", "The moments are held in their order, which a real crystal may have lost at 300 K. Another order, even of nearly the same energy, can halve or double a heavy mass.", "Coordinates of k are in the reciprocal axes of the conventional cell.", "The remaining notes are on the crystal's structure and ground state.", "Where the moments lie on non-metals, the gap in r²SCAN can be far narrower than a hybrid functional's.", "r²SCAN can choose the wrong magnetic order, or give one to a crystal that really has none."], "caution": "Some of these results are doubtful; see the notes after them.", "structure": {"cell": {"a": 4.268, "b": 4.587, "c": 6.332, "beta": 95.57}, "sites": [["Ba", "2e", 0.2436, 0.25, 0.2671], ["F", "2e", 0.299, 0.25, 0.7881], ["F", "2e", 0.707, 0.25, 0.9693], ["F", "2e", 0.7734, 0.25, 0.5063]], "relaxed_in": "r²SCAN", "starting_structure": "a guess, made by putting other elements into another crystal's structure, and relaxing or resizing it with learned potentials"}, "values": {"electron_mass_mₑ": 4.4, "electron_masses_by_direction_mₑ": {"at 20° from the normal to the bc plane": 1.7, "along b": 22, "at 20° from c": 30}, "electron_density_of_states_mass_mₑ": 7.9, "effective_density_of_conduction_states_at_300_K_per_cm3": 5.6e+20, "conduction_bottom_at": "zone-boundary point k = (0.5, 0, −0.5)", "distance_to_the_next_conduction_band_of_its_spin_eV": 0.0, "distance_to_the_conduction_bottom_of_the_other_spin_eV": "over 5", "hole_mass_mₑ": 8.9, "hole_masses_by_direction_mₑ": {"along b": 6.7, "along [10−1]": 7.5, "at 21° from [101]": 18}, "hole_density_of_states_mass_mₑ": 13, "effective_density_of_valence_states_at_300_K_per_cm3": 1.2e+21, "valence_top_at": "near k = (0.22, 0, 0.31)", "distance_to_the_next_valence_band_of_its_spin_eV": 0.0, "distance_to_the_valence_top_of_the_other_spin_eV": 0.1}, "ground_state": {"method": "r²SCAN", "program": "dft", "energy_above_hull_meV_per_atom": 6, "magnetic_order": "ferromagnetic", "kind_of_order_is_decided_in_this_method": false}, "notes_on_the_results": {"notes": ["Electrons, whose edge lies at the zone-boundary point k = (0.5, 0, −0.5): 1.66 mₑ at 20° from the normal to the bc plane, 21.9 along b and 30.0 at 20° from c, with a harmonic mean of 4.41. Their density-of-states mass, that of one band with both spins which would hold as many carriers as all their valleys do, is 7.92 mₑ. At the edge's own wavevector, the next band of its spin lies 0.15 eV higher. Among the states within 0.1 eV of the edge, that vertical distance falls to zero. The other spin's edge lies about 7.37 eV higher.", "The gap of these bands, 1.63 eV, is well under HSE06's, 3.36, so their edges may be other states than the real ones, or have other shapes.", "The remaining notes are on the crystal's structure and ground state.", "The crystal's relaxation moved far from the starting structure.", "The magnetic order is undecided, since the lowest states are too close to rank with confidence.", "The gap depends on the order: in r²SCAN and on the same k-points, another state, with opposed spins and no net moment, has a gap that is 0.11 eV wider."], "on_the_method": {"known_error": "We have no test on magnets or on bands as narrow as its electrons' and holes', whose masses depend strongly on the functional, and whose real carriers often hop as small polarons."}}, "run_times": {"this_property": ["r²SCAN single point with band energies, 5 runs (8 atoms, 288 k-points, spin-polarised): from 12 s (bands at 271 k-points) to 17 s (bands at 320 k-points) on 16 vCPUs (AMD EPYC), summing to 69 s.", "r²SCAN single point with band energies (8 atoms, 288 k-points, bands at 2 k-points, spin-polarised): 23 s on 4 vCPUs (AMD EPYC).", "BoltzTraP2, band interpolation and Boltzmann transport (8 atoms, 14 bands, 660 irreducible k-points): 20 s on 4 vCPUs (AMD EPYC).", "Together these used 21 vCPU-minutes."]}}